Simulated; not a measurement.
{"formula": "Ca2(PO4)Br", "space_group": "Pbcm", "property": "band gap", "method": {"name": "HSE06, without phonons or spin–orbit coupling, but for the values that name the coupling", "program": "dft", "known_error": "In our tests on crystals other than halides to which it gave 4 to 6 eV, HSE06 missed 14 measured band gaps by 0.4 eV on average, nearly always too narrow, and 28 edges of absorption by as much, either way."}, "structure": {"cell": {"a": 6.126, "b": 7.058, "c": 10.965}, "sites": [["Ca", "4c", 0.126, 0.25, 0], ["Ca", "4d", 0.3915, 0.5274, 0.25], ["P", "4c", 0.6272, 0.25, 0], ["O", "8e", 0.2255, 0.5773, 0.0222], ["O", "8e", 0.4759, 0.2319, 0.6135], ["Br", "4d", 0.0345, 0.8467, 0.25]], "relaxed_in": "r²SCAN", "starting_structure": "a guess, made by putting other elements into another crystal's structure, and relaxing or resizing it with learned potentials"}, "values": {"band_gap_eV": 5.91, "gap_type": "direct", "valence_top_at": "Γ", "conduction_bottom_at": "Γ", "least_direct_gap_eV": 5.91, "band_gap_with_spin_orbit_eV": 5.89}, "ground_state": {"method": "r²SCAN", "program": "dft", "energy_above_hull_meV_per_atom": 0, "band_gap_eV": 5.24, "magnetic_order": "none"}, "notes_on_the_results": {"notes": ["The gap with spin–orbit coupling is HSE06's, less the 0.02 eV that the coupling takes from the gap in r²SCAN on this structure."]}, "run_times": {"this_property": ["HSE06 single point with band energies (32 atoms, 18 k-points, bands at 2 k-points): 49 s on 16 vCPUs (Intel Xeon).", "r²SCAN+SOC single point with band energies (32 atoms, 24 k-points, with a search for the band edges over many further k-points): 1.9 min on 16 vCPUs (Intel Xeon).", "Together these used 44 vCPU-minutes.", "Of these, the runs added for a study of the band edges with spin–orbit coupling (methods run: r²SCAN+SOC) used 31 vCPU-minutes.", "A calculation may also rest on runs that weren't added for it."]}}